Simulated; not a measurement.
{"film": "amorphous In–Sn oxide (In:Sn = 5:1)", "defect": "an oxygen vacancy", "series": "Oxygen vacancies in amorphous In–Sn oxide (In:Sn = 5:1), from site to site", "method": "Plane-wave PAW DFT in our DFT code, at the one k-point (¼, ¼, ¼) and at the film's own fixed lattice. r²SCAN found the structures, with the middle of a smooth cutoff at 330 eV in the searches and then at 540 eV. HSE06, DD-PBE0 and HISS are single points at those structures, at 510 eV. DD-PBE0 has 1/ε∞ = 0.242 of exact exchange, by the film's calculated ε∞, and HISS is a double range-separated hybrid. An even number of electrons was relaxed without spin, and then tested for a lower magnetic state in r²SCAN, but in the hybrids only at saddles with a narrow gap. \"HSE06, relaxed\" is no single point, but has each structure converged again in HSE06. At each charge DFT relaxed starting structures about the site, and for a full shell that stayed there a learned potential proposed more. The lowest form at the site was taken, which needn't be the lowest in the cell. Where hops were searched, it then settled, step by step, into any lower minimum that it reaches with its electrons kept, either over less than 0.2 eV or, if that minimum is no hop away, by a way no higher than its lowest hop. Values are for the settled form unless they say otherwise. A vacancy lies at that O site of the perfect film which is left over when all O are matched to those by the least movement, so it can move while trapped electrons stay on some of the same metals. An ionised one often settles at another site, and its main level then includes that move. Annealing, which wasn't done, would let an ionised one find lower sites and the glass close up further about it, and so raise its levels. Where no other start held two electrons, some moved metals or an O by 1 to 3 Å to make room for them, and how fast such a form arises is unknown. A hop moves an O or H by over 1.5 Å to another site, or changes what an H is bonded to. It keeps any trapped electrons at every minimum and saddle on its way, and in r²SCAN has a barrier back of at least 0.15 eV. Its barrier is r²SCAN's highest saddle over the start, with no zero-point energy or correction for images. Where it has several, those within 0.1 eV of that one were tested too, and some lower ones, as where its prefactor is large. Its rate adds the waiting time over any of them that lengthens the wait by a quarter or more in some method. An untested one may still be the slowest. A rate is along that one way, and counts no time in any minimum but the start. A hop's end may fall further. A single hop may be undone, so these aren't the activation energies of diffusion. Climbing-image nudged elastic bands (NEBs) ran towards the likeliest neighbouring minima. A saddle was sought at each hump, and any that converged was relaxed down both sides, until saddles, or NEBs with no hump, joined the two ends, or a few rounds had run. The lowest hops found are given, with each sort of end in turn. Rates are from harmonic transition-state theory with quantum modes and no thermal expansion, times Skodje and Truhlar's tunnelling factor for a parabolic barrier. A prefactor is one saddle's rate divided by exp(−barrier/kT), so it includes the zero-point energy, which the barrier leaves out. Every method's rate has r²SCAN's prefactor, in which any other mode within 15 cm⁻¹ of zero counts as 15. The modes are the whole cell's, at the lower cutoff. Structures and charges are r²SCAN's. A metal counts as bonded to O and to H within 2.65 and 2.45 Å for In and 2.6 and 2.35 Å for Sn. A bond to O is broken or made if it passes that by 0.15 Å on both sides. Coordinates are in Å from the O, the vacant site, the H or the middle of two H.", "film's_making": "The film is modelled by 6 cubic and periodic cells of 155 atoms, with no surface and no hydrogen of their own. They're fully oxidised (In at +3, Sn at +4), so no cation dopes them, and they have no carriers. A learned potential cooled each from a melt, at 30 K/ps from 1,900 to 700 K, at no pressure. Its cations began mixed at random, and cells so small can't show whether they would separate. 3 more of this film's cells were dropped for beginning to crystallise. r²SCAN relaxed the cells to zero pressure, though a cube keeps a shear stress, mostly of 1 to 2 GPa, and aged them: it put a vacancy (neutral, and +2) or a proton at each O, or a hydride beside each metal atom, relaxed, undid that and relaxed again, and kept forms that were over 0.04 eV lower with no O–O or metal–metal bond. A wider search can still find lower ones. A sputtered or ALD film isn't made so, and its structure may differ.", "known_errors": "A random sample of defects was repeated, across some tens of amorphous oxides of In or Sn with various other cations. At the same structures, 55 r²SCAN barriers differed in VASP by 0.04 eV (root mean square; 5% of their mean). Against the RPA at the same structures, 227 barriers differed by 14% of their mean in r²SCAN, 8% in HSE06, 7% in DD-PBE0 and 18% in HISS (root mean squares). On average r²SCAN's were 7% lower, and HISS's 7% higher. The following tests are of the same methods in amorphous In–Ga–Zn oxides, and not in this film. At 34 sites r²SCAN's search was repeated with twice the effort and another seed. Of their 50 lowest barriers, 37 stayed within 0.05 eV. The rest moved by a median of 24%, and three several-fold, mostly as the defect began in another form. At the full cutoff and with opposite finite differences, 12 hops' r²SCAN prefactors moved by 0.08 of a decade (root mean square; 20%), but the harmonic approximation itself wasn't tested. Converged again in cells eight times as large, in r²SCAN at the lower cutoff, 61 barriers moved by 0.10 eV (root mean square; 12% of their mean), and most where the defect rearranges the film widely. Nine more had saddles whose filled level lay over r²SCAN's conduction edge or within 0.3 eV of it, and at least four of those ionised. Even with their electrons kept at the defect, the nine fell by 25% on average (17% in HSE06 at those structures), and two by over 75%. ", "lab_check": "Nothing that this method gives for defects in this film has been checked against measurements. Against six measured amorphous oxides with Sn or Mg, HSE06's gaps were on average 31% too narrow, and HISS's and DD-PBE0's 12 and 15% off (root mean squares). What follows is of the same method in oxides of In, Ga and Zn alone. We found no measured barrier or rate that is known to be this defect's, so these values are unchecked. Models of films' anneals and transistors' drift that were built on like calculations have missed their tests against measurements.", "cell": {"atoms": "In50 Sn10 O95", "side_Å": 12.69, "film's_density_g/cm³": 6.92}, "site": "cell 3, site 115 (In4), an O that was chosen at random, apart from its cell's others", "charges": [{"charge": "+2", "start": {"vacant_O_site_in_the_perfect_film": {"its_metals_(and_how_many_O_each_has)": "In at 2.12 Å (5 O), In at 2.13 Å (6 O), In at 2.19 Å (6 O), In at 2.23 Å (6 O)", "Bader_charge_e": -1.28, "electron's_potential_energy_over_the_mean_at_O_eV": 0.29}}, "search": "13 relaxations at neighbouring places, 24 NEBs and 23 saddles", "hops": [{"hop": "the vacancy moves", "saddles_on_the_way": 1, "film's_change": {"furthest_move": "O by 2.07 Å", "move_over_0.5_Å": "3 O and 1 In", "bonds_broken": "4 In–O", "bonds_made": "4 In–O"}, "saddle": {"its_unstable_mode_moves_most": "O", "moving_O's_metals": "In at 2.12 Å (5 O), In at 2.21 Å (6 O), In at 2.50 Å (6 O), In at 2.54 Å (6 O)", "atoms_within_3.5_Å_of_the_moving_O_xyz": "O 0.00 0.00 0.00; In -1.98 0.72 0.26; In 0.81 -1.02 -1.78; In 2.02 1.43 -0.37; In -0.63 -2.23 1.04; O 2.59 -0.91 -0.54; O -2.00 -0.78 1.89; O 0.81 -1.46 2.38; O 1.37 1.03 -2.39; O -1.96 1.59 -1.69; In 0.88 0.79 2.82; O 0.51 -2.91 -0.88; O 2.49 1.25 1.66; O -0.84 -0.76 -3.08", "imaginary_wavenumber_cm⁻¹": 88}, "end": {"metals_about_the_emptied_site": "In3"}, "end_over_the_start_eV": {"r²SCAN": 0.05, "HSE06": 0.07, "DD-PBE0": 0.07, "HISS": 0.05, "HSE06, relaxed": 0.09}, "barrier_eV": {"r²SCAN": 0.29, "HSE06": 0.4, "DD-PBE0": 0.39, "HISS": 0.53, "HSE06, relaxed": 0.41}, "barrier's_range_across_methods": {"eV": 0.24, "percent_of_their_mean": 59}, "zero-point_change_eV": -0.03, "rates": {"100 °C": {"prefactor_THz": 13.0, "log10_of_the_rate_per_second": {"r²SCAN": 9.2, "HSE06": 7.7, "DD-PBE0": 7.8, "HISS": 6.0, "HSE06, relaxed": 7.6}, "range_in_decades": 3.2}, "250 °C": {"prefactor_THz": 11.0, "log10_of_the_rate_per_second": {"r²SCAN": 10.3, "HSE06": 9.2, "DD-PBE0": 9.3, "HISS": 8.0, "HSE06, relaxed": 9.1}, "range_in_decades": 2.3}, "400 °C": {"prefactor_THz": 11.0, "log10_of_the_rate_per_second": {"r²SCAN": 10.9, "HSE06": 10.1, "DD-PBE0": 10.1, "HISS": 9.1, "HSE06, relaxed": 10.0}, "range_in_decades": 1.8}}}, {"hop": "the vacancy moves", "saddles_on_the_way": 4, "at_the_highest": "a rearrangement on the way", "film's_change": {"furthest_move": "O by 1.86 Å", "move_over_0.5_Å": "5 O and 2 In", "bonds_broken": "8 In–O and 1 Sn–O", "bonds_made": "7 In–O and 1 Sn–O"}, "saddle": {"its_unstable_mode_moves_most": "O", "moving_O's_metals": "In at 2.06 Å (5 O), In at 2.10 Å (6 O), In at 2.22 Å (5 O)", "atoms_within_3.5_Å_of_the_moving_O_xyz": "O 0.00 0.00 0.00; In 0.63 0.17 1.96; In -0.95 0.78 -1.70; In 1.02 -1.68 -1.04; In -2.24 0.62 1.48; O 0.09 -0.76 -2.69; O -1.95 2.00 -0.13; O -0.50 -2.83 -0.22; O 2.71 -0.42 -0.95; O 1.26 -1.87 1.89; O -0.62 1.86 2.23; O -2.61 -0.73 -1.24; O -1.24 -0.77 2.84; Sn -2.44 -2.32 -0.02; O 0.87 1.74 -2.77; In -0.36 3.37 0.58", "imaginary_wavenumber_cm⁻¹": 50}, "end": {"metals_about_the_emptied_site": "In4"}, "end_over_the_start_eV": {"r²SCAN": -0.34, "HSE06": -0.21, "DD-PBE0": -0.22, "HISS": -0.14, "HSE06, relaxed": -0.23}, "barrier_eV": {"r²SCAN": 0.49, "HSE06": 0.62, "DD-PBE0": 0.61, "HISS": 0.73, "HSE06, relaxed": 0.62}, "barrier's_range_across_methods": {"eV": 0.24, "percent_of_their_mean": 39}, "zero-point_change_eV": -0.04, "other_saddles_that_slow_it": [{"over_r²SCAN's_highest_eV": {"r²SCAN": -0.03, "HSE06": -0.04, "DD-PBE0": -0.04, "HISS": -0.02}, "imaginary_wavenumber_cm⁻¹": 35, "zero-point_change_eV": -0.04, "prefactor_THz": {"100 °C": 29.0, "250 °C": 26.0, "400 °C": 24.0}}, {"over_r²SCAN's_highest_eV": {"r²SCAN": -0.11, "HSE06": -0.19, "DD-PBE0": -0.19, "HISS": -0.22}, "imaginary_wavenumber_cm⁻¹": 53, "zero-point_change_eV": -0.01, "prefactor_THz": {"100 °C": 3.6, "250 °C": 3.6, "400 °C": 3.5}}, {"over_r²SCAN's_highest_eV": {"r²SCAN": -0.14, "HSE06": -0.25, "DD-PBE0": -0.25, "HISS": -0.33}, "imaginary_wavenumber_cm⁻¹": 72, "zero-point_change_eV": -0.01, "prefactor_THz": {"100 °C": 6.2, "250 °C": 6.3, "400 °C": 6.3}}], "rates": {"100 °C": {"prefactor_THz": 29.0, "log10_of_the_rate_per_second": {"r²SCAN": 6.6, "HSE06": 5.0, "DD-PBE0": 5.1, "HISS": 3.5, "HSE06, relaxed": 4.9}, "range_in_decades": 3.1}, "250 °C": {"prefactor_THz": 26.0, "log10_of_the_rate_per_second": {"r²SCAN": 8.3, "HSE06": 7.3, "DD-PBE0": 7.3, "HISS": 6.2, "HSE06, relaxed": 7.2}, "range_in_decades": 2.1}, "400 °C": {"prefactor_THz": 24.0, "log10_of_the_rate_per_second": {"r²SCAN": 9.3, "HSE06": 8.5, "DD-PBE0": 8.5, "HISS": 7.7, "HSE06, relaxed": 8.5}, "range_in_decades": 1.6}}, "notes": ["Its rates count the other saddles given too, while the barrier and the prefactor beside them are those of r²SCAN's highest alone. A height over it is from single points at both saddles, as the search left them, with spin tested only at a narrow gap. Relaxed HSE06 takes HSE06's."]}, {"hop": "the vacancy moves", "saddles_on_the_way": 4, "film's_change": {"furthest_move": "O by 2.44 Å", "move_over_0.5_Å": "15 O, 1 Sn and 4 In", "bonds_broken": "12 In–O and 2 Sn–O", "bonds_made": "7 In–O and 3 Sn–O"}, "saddle": {"its_unstable_mode_moves_most": "O", "moving_O's_metals": "In at 2.02 Å (5 O), In at 2.08 Å (6 O), In at 2.19 Å (6 O)", "atoms_within_3.5_Å_of_the_moving_O_xyz": "O 0.00 0.00 0.00; In 1.95 -0.44 -0.32; In -1.69 -1.15 -0.43; In -0.73 1.37 1.56; O -0.73 2.41 -0.34; In 0.47 1.74 -1.95; O 1.33 1.39 2.12; O -2.74 0.31 0.99; O -0.49 -2.38 -1.68; O 1.81 -0.18 -2.43; O -1.45 -2.20 1.54; O 1.90 -2.46 0.05; O -2.50 0.18 -1.84; O 2.46 1.76 -0.97; O -1.10 -0.04 3.24", "imaginary_wavenumber_cm⁻¹": 69}, "end": {"metals_about_the_emptied_site": "In3Sn"}, "end_over_the_start_eV": {"r²SCAN": 0.57, "HSE06": 0.48, "DD-PBE0": 0.5, "HISS": 0.41}, "barrier_eV": {"r²SCAN": 1.02, "HSE06": 1.0, "DD-PBE0": 1.01, "HISS": 1.06}, "barrier's_range_across_methods": {"eV": 0.06, "percent_of_their_mean": 6}, "zero-point_change_eV": 0.01, "rates": {"100 °C": {"prefactor_THz": 7.9, "log10_of_the_rate_per_second": {"r²SCAN": -0.9, "HSE06": -0.6, "DD-PBE0": -0.7, "HISS": -1.4}, "range_in_decades": 0.8}, "250 °C": {"prefactor_THz": 9.3, "log10_of_the_rate_per_second": {"r²SCAN": 3.1, "HSE06": 3.4, "DD-PBE0": 3.3, "HISS": 2.8}, "range_in_decades": 0.6}, "400 °C": {"prefactor_THz": 10.0, "log10_of_the_rate_per_second": {"r²SCAN": 5.4, "HSE06": 5.5, "DD-PBE0": 5.5, "HISS": 5.1}, "range_in_decades": 0.4}}, "notes": ["At the saddle, a run in relaxed HSE06 failed.", "At the end, relaxing in HSE06 led to another structure, with a move of 0.5 Å, so that has no value."]}]}], "note_on_the_runs": "A run of rough relaxations has up to four, with the time of all and the steps of the longest.", "run_times": ["rough r²SCAN relaxations of a search, in our DFT code, 4 runs (154 atoms): 180 to 562 s each on 4 vCPUs (AMD EPYC).", "rough r²SCAN bands, with their saddles and descents, in our DFT code, 24 runs (154 atoms): 161 to 3,046 s each on 4 vCPUs (AMD EPYC, AMD EPYC 9755, Intel Xeon).", "r²SCAN saddle search and single point, in our DFT code, 3 runs (154 atoms): 181 to 341 s each on 8 vCPUs (AMD EPYC, Intel Xeon).", "single points in HSE06, DD-PBE0, HISS, with the search for lower states, in our DFT code, 6 runs (154 atoms): 971 to 1,520 s each on 16 vCPUs (AMD EPYC, Intel Xeon).", "HSE06 saddle search and single point, in our DFT code, 2 runs (154 atoms): 1,048 to 1,062 s each on 16 vCPUs (AMD EPYC, AMD EPYC 9755).", "r²SCAN relaxation and single point, in our DFT code, 3 runs (154 atoms): 176 to 373 s each on 8 vCPUs (AMD EPYC, Intel Xeon).", "HSE06 relaxation and single point, in our DFT code, 2 runs (154 atoms): 732 to 1,040 s each on 16 vCPUs (AMD EPYC 9755, Intel Xeon).", "the whole cell's rough r²SCAN force constants, by finite differences, in our DFT code, 7 runs (154 atoms): 156 to 195 s each on one H100.", "HSE06 relaxation and single point, in our DFT code (154 atoms): 21 s on one H100.", "single points in r²SCAN, HSE06, DD-PBE0, HISS, with the search for lower states, in our DFT code, 4 runs (154 atoms): 37 to 43 s each on one H100."]}